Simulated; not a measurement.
{"formula": "YNiSn3", "space_group": "I4mm", "property": "plasma frequency and Fermi velocity", "method": {"name": "r²SCAN", "program": "The DFT code and BoltzTraP2 26.3.1", "known_error": "In our tests on 28 metals, its plasma frequencies missed the measured ones by 13% in the median and were mostly too high, most of all in the magnets Fe and FeSn, at 1.7 and 2.6 times the measured."}, "notes": ["BoltzTraP2 interpolated the bands from 180 irreducible k-points. The sums over the Fermi surface are at 300 K, without spin–orbit coupling. The plasma frequency is Drude's, unscreened. All electrons are taken to have one mean free path λ, which isn't calculated. Correlations that make electrons heavier are left out."], "caution": "The crystal's structure or ground state is in some doubt; see the notes after the results.", "values": {"plasma_frequency_eV": 3.84, "rms_fermi_velocity_1e5_m_per_s": 5.76, "resistivity_times_mean_free_path_1e-16_ohm_m2": 21.7, "lowest_plasma_frequency_eV": 2.63, "highest_plasma_frequency_eV": 4.32, "resistivity_times_mean_free_path_along_best_axis_1e-16_ohm_m2": 17.3, "resistivity_times_mean_free_path_along_worst_axis_1e-16_ohm_m2": 44.1}, "structure": {"cell": {"a": 4.723, "c": 10.465}, "sites": [["Y", "2a", 0, 0, 0], ["Ni", "2a", 0, 0, 0.3056], ["Sn", "2a", 0, 0, 0.5393], ["Sn", "4b", 0, 0.5, 0.2266]], "relaxed_in": "r²SCAN", "starting_structure": "a guess, made by putting other elements into a known structure and scaling its cell"}, "ground_state": {"method": "r²SCAN", "program": "dft", "energy_above_hull_meV_per_atom": 162, "magnetic_order": "none"}, "notes_on_the_results": {"notes": ["The plasma frequency is 4.32 eV in the ab plane and 2.63 along c, with a root mean square of 3.84. On their own k-mesh, these sums have 0.40 states per eV and atom at the Fermi level.", "The resistivity times λ is 17.3 × 10⁻¹⁶ Ω m² in the ab plane and 44.1 along c, with a harmonic mean of 21.7.", "The remaining notes are on the crystal's structure and ground state.", "The crystal's relaxation moved far from the starting structure.", "Another structure of this formula, one built by analogy with a form of YNiGe₃, in space group Cmmm, lies 148 meV per atom below the crystal."]}, "run_times": {"this_property": ["r²SCAN single point with band energies, 3 runs (5 atoms, 400 k-points): from 20 s (bands at 180 k-points) to 30 s (bands at 320 k-points) on 4 vCPUs (Intel Xeon), summing to 73 s.", "BoltzTraP2, band interpolation and Boltzmann transport, 2 runs (5 atoms, 5 bands): 7 s (66 irreducible k-points) and 8 s (180 irreducible k-points) on 4 vCPUs (AMD EPYC).", "Together these used 5.9 vCPU-minutes."]}}